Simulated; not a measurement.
{"formula": "SrV2O6", "space_group": "C222", "property": "Raman spectrum", "method": {"name": "harmonic modes at Γ, from force constants, Born charges and Raman tensors by perturbation theory in r²SCAN, with Placzek's formula for a powder's areas at 532 nm and 300 K, off resonance", "program": "The DFT code, with our own scripts for the modes, their symmetries and their areas", "known_error": "In our tests on 40 insulators, half of 110 measured Raman lines were met within 1.4%, and nine in ten within 7%; the line of largest area was the one that is measured strongest in 8 of 10 crystals (whose spectra we took from memory), and no efficiency was set against a measured one."}, "notes": ["Strongest means of largest area. Widths aren't calculated, and a narrow line may stand taller.", "Only a few kinds of bond are examined in naming a mode's motion, so it may also stretch others.", "Stability away from Γ wasn't calculated.", "The remaining notes are on the crystal's structure and ground state.", "In our tests on thirteen oxides of pentavalent V, the gap in r²SCAN was from 13% narrower than the measured one to 30% wider, and more often wider."], "caution": "Some of these results are doubtful; see the notes after them.", "structure": {"cell": {"a": 8.253, "b": 12.369, "c": 7.64}, "sites": [["Sr", "2a", 0, 0, 0], ["Sr", "4h", 0, 0.1708, 0.5], ["V", "4k", 0.25, 0.25, 0.9222], ["V", "8l", 0.184, 0.4298, 0.2598], ["O", "4j", 0, 0.5, 0.239], ["O", "8l", 0.0865, 0.2373, 0.8015], ["O", "8l", 0.1604, 0.0105, 0.7002], ["O", "8l", 0.1786, 0.3425, 0.4202], ["O", "8l", 0.2435, 0.3702, 0.0547]], "relaxed_in": "r²SCAN", "starting_structure": "a guess, made by putting other elements into another crystal's structure, and relaxing or resizing it with learned potentials"}, "values": {"lines_allowed_by_symmetry": 78, "strongest_line_cm-1": 1001, "strongest_line_percent_of_area": 28, "strongest_line_efficiency_1e-9_per_cm_per_sr": 340, "total_efficiency_1e-9_per_cm_per_sr": 1200, "lines": [{"frequency_cm-1": 12, "symmetry": "B2", "area_percent_of_strongest": null, "kinetic_energy_and_motion": "Sr 61%, O 33%"}, {"frequency_cm-1": 41, "symmetry": "B3", "area_percent_of_strongest": null, "kinetic_energy_and_motion": "O 72%, V 22%"}, {"frequency_cm-1": 46, "symmetry": "B2", "area_percent_of_strongest": null, "kinetic_energy_and_motion": "O 69%, V 22%"}, {"frequency_cm-1": 58, "symmetry": "A", "area_percent_of_strongest": 3, "kinetic_energy_and_motion": "Sr 55%, O 33%"}, {"frequency_cm-1": 70, "symmetry": "B2", "area_percent_of_strongest": 4, "kinetic_energy_and_motion": "O 67%, V 26%"}, {"frequency_cm-1": 71, "symmetry": "B3", "area_percent_of_strongest": 2, "kinetic_energy_and_motion": "O 57%, V 28%"}, {"frequency_cm-1": 80, "symmetry": "B1", "area_percent_of_strongest": 3, "kinetic_energy_and_motion": "O 53%, Sr 25%, V 21%"}, {"frequency_cm-1": 87, "symmetry": "B3", "area_percent_of_strongest": 1, "kinetic_energy_and_motion": "O 54%, Sr 26%, V 19%"}, {"frequency_cm-1": 88, "symmetry": "B2", "area_percent_of_strongest": 2, "kinetic_energy_and_motion": "Sr 68%, V 19%"}, {"frequency_cm-1": 98, "symmetry": "B3", "area_percent_of_strongest": 2, "kinetic_energy_and_motion": "Sr 55%, O 32%"}, {"frequency_cm-1": 101, "symmetry": "B2", "area_percent_of_strongest": 2, "kinetic_energy_and_motion": "O 66%, V 32%"}, {"frequency_cm-1": 102, "symmetry": "B3", "area_percent_of_strongest": 2, "kinetic_energy_and_motion": "O 37%, Sr 37%, V 26%"}, {"frequency_cm-1": 104, "symmetry": "A", "area_percent_of_strongest": 3, "kinetic_energy_and_motion": "O 58%, V 35%"}, {"frequency_cm-1": 107, "symmetry": "B1", "area_percent_of_strongest": 2, "kinetic_energy_and_motion": "Sr 90%"}, {"frequency_cm-1": 122, "symmetry": "B3", "area_percent_of_strongest": 4, "kinetic_energy_and_motion": "O 60%, Sr 22%, V 18%"}, {"frequency_cm-1": 129, "symmetry": "B1", "area_percent_of_strongest": 4, "kinetic_energy_and_motion": "O 56%, Sr 27%, V 17%"}, {"frequency_cm-1": 130, "symmetry": "B2", "area_percent_of_strongest": 9, "kinetic_energy_and_motion": "O 67%, V 22%"}, {"frequency_cm-1": 132, "symmetry": "A", "area_percent_of_strongest": 2, "kinetic_energy_and_motion": "O 37%, Sr 35%, V 28%"}, {"frequency_cm-1": 143, "symmetry": "B3", "area_percent_of_strongest": "<1", "kinetic_energy_and_motion": "O 49%, Sr 32%, V 19%"}, {"frequency_cm-1": 143, "symmetry": "B1", "area_percent_of_strongest": 1, "kinetic_energy_and_motion": "Sr 80%, O 17%"}, {"frequency_cm-1": 145, "symmetry": "B2", "area_percent_of_strongest": 2, "kinetic_energy_and_motion": "O 57%, V 37%"}, {"frequency_cm-1": 151, "symmetry": "B1", "area_percent_of_strongest": 1, "kinetic_energy_and_motion": "O 49%, Sr 40%"}, {"frequency_cm-1": 159, "symmetry": "A", "area_percent_of_strongest": 2, "kinetic_energy_and_motion": "O 81%, V 17%"}, {"frequency_cm-1": 163, "symmetry": "B3", "area_percent_of_strongest": 1, "kinetic_energy_and_motion": "Sr 55%, O 29%, V 16%"}, {"frequency_cm-1": 177, "symmetry": "B2", "area_percent_of_strongest": 2, "kinetic_energy_and_motion": "O 82%"}, {"frequency_cm-1": 186, "symmetry": "A", "area_percent_of_strongest": 5, "kinetic_energy_and_motion": "O 75%, V 25%"}, {"frequency_cm-1": 188, "symmetry": "B1", "area_percent_of_strongest": 3, "kinetic_energy_and_motion": "O 94%"}, {"frequency_cm-1": 188, "symmetry": "B3", "area_percent_of_strongest": 1, "kinetic_energy_and_motion": "O 76%, Sr 15%"}, {"frequency_cm-1": 195, "symmetry": "A", "area_percent_of_strongest": 22, "kinetic_energy_and_motion": "O 92%"}, {"frequency_cm-1": 219, "symmetry": "B1", "area_percent_of_strongest": 2, "kinetic_energy_and_motion": "O 75%, V 23%"}, {"frequency_cm-1": 245, "symmetry": "B2", "area_percent_of_strongest": 4, "kinetic_energy_and_motion": "O 86%"}, {"frequency_cm-1": 246, "symmetry": "B3", "area_percent_of_strongest": 2, "kinetic_energy_and_motion": "O 84%"}, {"frequency_cm-1": 263, "symmetry": "B3", "area_percent_of_strongest": 2, "kinetic_energy_and_motion": "O 80%, V 19%"}, {"frequency_cm-1": 268, "symmetry": "B2", "area_percent_of_strongest": 3, "kinetic_energy_and_motion": "O 80%, V 19%"}, {"frequency_cm-1": 271, "symmetry": "B1", "area_percent_of_strongest": 2, "kinetic_energy_and_motion": "O 59%, V 38%"}, {"frequency_cm-1": 272, "symmetry": "A", "area_percent_of_strongest": 4, "kinetic_energy_and_motion": "O 63%, V 37%"}, {"frequency_cm-1": 284, "symmetry": "B1", "area_percent_of_strongest": "<1", "kinetic_energy_and_motion": "O 94%"}, {"frequency_cm-1": 285, "symmetry": "B3", "area_percent_of_strongest": "<1", "kinetic_energy_and_motion": "O 83%, V 16%"}, {"frequency_cm-1": 292, "symmetry": "A", "area_percent_of_strongest": 23, "kinetic_energy_and_motion": "O 94%"}, {"frequency_cm-1": 294, "symmetry": "B2", "area_percent_of_strongest": 2, "kinetic_energy_and_motion": "O 94%"}, {"frequency_cm-1": 295, "symmetry": "B1", "area_percent_of_strongest": 2, "kinetic_energy_and_motion": "O 94%"}, {"frequency_cm-1": 313, "symmetry": "A", "area_percent_of_strongest": 1, "kinetic_energy_and_motion": "O 88%"}, {"frequency_cm-1": 317, "symmetry": "B1", "area_percent_of_strongest": 3, "kinetic_energy_and_motion": "O 92%"}, {"frequency_cm-1": 320, "symmetry": "B3", "area_percent_of_strongest": 1, "kinetic_energy_and_motion": "O 69%, V 30%"}, {"frequency_cm-1": 323, "symmetry": "B2", "area_percent_of_strongest": 3, "kinetic_energy_and_motion": "O 67%, V 33%"}, {"frequency_cm-1": 344, "symmetry": "B1", "area_percent_of_strongest": 4, "kinetic_energy_and_motion": "O 91%"}, {"frequency_cm-1": 348, "symmetry": "A", "area_percent_of_strongest": 4, "kinetic_energy_and_motion": "O 93%"}, {"frequency_cm-1": 357, "symmetry": "B2", "area_percent_of_strongest": "<1", "kinetic_energy_and_motion": "O 83%, V 17%"}, {"frequency_cm-1": 361, "symmetry": "B3", "area_percent_of_strongest": "<1", "kinetic_energy_and_motion": "O 77%, V 23%"}, {"frequency_cm-1": 369, "symmetry": "A", "area_percent_of_strongest": 5, "kinetic_energy_and_motion": "O 96%"}, {"frequency_cm-1": 373, "symmetry": "B1", "area_percent_of_strongest": "<1", "kinetic_energy_and_motion": "O 88%"}, {"frequency_cm-1": 380, "symmetry": "A", "area_percent_of_strongest": 10, "kinetic_energy_and_motion": "O 84%, V 16%"}, {"frequency_cm-1": 393, "symmetry": "B3", "area_percent_of_strongest": "<1", "kinetic_energy_and_motion": "O 85%, V 15%"}, {"frequency_cm-1": 404, "symmetry": "B2", "area_percent_of_strongest": 9, "kinetic_energy_and_motion": "O 85%"}, {"frequency_cm-1": 454, "symmetry": "B1", "area_percent_of_strongest": "<1", "kinetic_energy_and_motion": "O 59%, V 41%"}, {"frequency_cm-1": 480, "symmetry": "A", "area_percent_of_strongest": 24, "kinetic_energy_and_motion": "O 62%, V 38%"}, {"frequency_cm-1": 521, "symmetry": "B2", "area_percent_of_strongest": "<1", "kinetic_energy_and_motion": "V 66%, O 34%"}, {"frequency_cm-1": 522, "symmetry": "B1", "area_percent_of_strongest": "<1", "kinetic_energy_and_motion": "V 78%, O 22%"}, {"frequency_cm-1": 534, "symmetry": "B3", "area_percent_of_strongest": "<1", "kinetic_energy_and_motion": "V 61%, O 39%"}, {"frequency_cm-1": 536, "symmetry": "A", "area_percent_of_strongest": "<1", "kinetic_energy_and_motion": "V 73%, O 27%"}, {"frequency_cm-1": 711, "symmetry": "B2", "area_percent_of_strongest": "<1", "kinetic_energy_and_motion": "O 83%, V 17%; stretches V–O"}, {"frequency_cm-1": 713, "symmetry": "B3", "area_percent_of_strongest": "<1", "kinetic_energy_and_motion": "O 83%, V 17%; stretches V–O"}, {"frequency_cm-1": 840, "symmetry": "A", "area_percent_of_strongest": 2, "kinetic_energy_and_motion": "O 76%, V 24%; stretches V–O"}, {"frequency_cm-1": 844, "symmetry": "B2", "area_percent_of_strongest": "<1", "kinetic_energy_and_motion": "O 70%, V 30%; stretches V–O"}, {"frequency_cm-1": 859, "symmetry": "B1", "area_percent_of_strongest": "<1", "kinetic_energy_and_motion": "O 77%, V 23%; stretches V–O"}, {"frequency_cm-1": 867, "symmetry": "B3", "area_percent_of_strongest": "<1", "kinetic_energy_and_motion": "O 69%, V 30%; stretches V–O"}, {"frequency_cm-1": 899, "symmetry": "B3", "area_percent_of_strongest": 5, "kinetic_energy_and_motion": "O 69%, V 31%; stretches V–O"}, {"frequency_cm-1": 917, "symmetry": "B2", "area_percent_of_strongest": "<1", "kinetic_energy_and_motion": "O 68%, V 32%; stretches V–O"}, {"frequency_cm-1": 918, "symmetry": "B3", "area_percent_of_strongest": "<1", "kinetic_energy_and_motion": "O 67%, V 33%; stretches V–O"}, {"frequency_cm-1": 937, "symmetry": "B1", "area_percent_of_strongest": 5, "kinetic_energy_and_motion": "O 73%, V 27%; stretches V–O"}, {"frequency_cm-1": 948, "symmetry": "A", "area_percent_of_strongest": 33, "kinetic_energy_and_motion": "O 72%, V 27%; stretches V–O"}, {"frequency_cm-1": 957, "symmetry": "A", "area_percent_of_strongest": 2, "kinetic_energy_and_motion": "O 90%; stretches V–O"}, {"frequency_cm-1": 960, "symmetry": "B2", "area_percent_of_strongest": 4, "kinetic_energy_and_motion": "O 67%, V 33%; stretches V–O"}, {"frequency_cm-1": 963, "symmetry": "B1", "area_percent_of_strongest": 1, "kinetic_energy_and_motion": "O 87%; stretches V–O"}, {"frequency_cm-1": 980, "symmetry": "B2", "area_percent_of_strongest": "<1", "kinetic_energy_and_motion": "O 94%; stretches V–O"}, {"frequency_cm-1": 985, "symmetry": "B1", "area_percent_of_strongest": "<1", "kinetic_energy_and_motion": "O 79%, V 21%; stretches V–O"}, {"frequency_cm-1": 989, "symmetry": "B3", "area_percent_of_strongest": "<1", "kinetic_energy_and_motion": "O 94%; stretches V–O"}, {"frequency_cm-1": 1001, "symmetry": "A", "area_percent_of_strongest": 100, "kinetic_energy_and_motion": "O 77%, V 23%; stretches V–O"}], "optical_modes_by_where_symmetry_allows_them": {"Raman": "18A", "Raman and infrared": "19B1 + 20B2 + 21B3"}, "mean_electronic_permittivity": 3.65}, "ground_state": {"method": "r²SCAN", "program": "dft", "energy_above_hull_meV_per_atom": 1, "magnetic_order": "none"}, "notes_on_the_results": {"notes": ["Its lines under 50 cm⁻¹ aren't counted among the strongest, in the shares or in the efficiencies. They lie close to the laser's own line, and their areas go nearly as the inverse square of an unsure frequency. As calculated, and in percent of the strongest line above 50 cm⁻¹, those areas are 6 at 12, 3 at 41 and under 1 at 46 cm⁻¹.", "In the vibration at 1001 cm⁻¹, with the largest move of an atom taken as 0.1 Å, the first-order changes of length include −0.02 to +0.13 Å for V–O (1.63 to 1.80 Å long, and changing most at 1.63) and −0.07 to 0.00 Å for Sr–O (2.55 to 3.02 Å long, and changing most at 2.66).", "For the three strongest lines above 50 cm⁻¹, the sites with at least 15% of the kinetic energy are: O4 (59%) and V2 (20%) in the A line at 1001 cm⁻¹; O3 (49%) and V2 (26%) in the A line at 948 cm⁻¹; V2 (34%), O3 (21%), O5 (19%) and O4 (18%) in the A line at 480 cm⁻¹. An element's sites are numbered in the structure's order.", "The lowest frequency is too near zero to tell whether the crystal would distort, since for such a vibration a real one under 20 cm⁻¹ can't be told from an imaginary one.", "The polar mode at 12 cm⁻¹ is so soft that a small error in the forces would move it far.", "Polar modes are given at their transverse frequencies, with only the Raman area that is scattered within about 15 cm⁻¹ of those. Their longitudinal and oblique waves scatter at other frequencies, up to 1043 cm⁻¹, and are left out of the lines, the total and the shares."]}, "run_times": {"this_property": ["r²SCAN DFPT Γ-point phonons, permittivity and Born charges with their ground state (27 atoms, 3×3×3 k-mesh, further k-points of its own for the field's response): 2.6 min on 16 vCPUs (Intel Xeon).", "r²SCAN DFPT Raman tensors and χ⁽²⁾ with their ground state (27 atoms, 18 k-points, 3×3×3 k-mesh for the density and further k-points of its own for the field's response): 3.5 min on 16 vCPUs (Intel Xeon).", "Together these used 98 vCPU-minutes."]}}